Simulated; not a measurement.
{"property": "local vibrational modes of a defect", "host": "β-Si₃N₄", "formula": "Si3N4", "defect": "B on a site of Si paired with Si on a site of N", "symbol": "B_Si–Si_N", "charge": "+1", "space_group_of_the_host": "P6_3/m", "series": ["Local modes of B on a site of Si paired with another defect, in β-Si₃N₄", "Local modes of B_Si–Si_N in β-Si₃N₄, by charge", "Local modes of B_Si–Si_N(+1) across hosts"], "method": "Every value is calculated by DFT, and not measured, in the plane-wave PAW program VASP 6.6.1, and is in the meta-GGA r²SCAN unless it's under another method's name. The cell has 84 sites, on the lattice of r²SCAN in our DFT code, with one mean-value k-point, a cutoff of 500 eV and the PAW files B_GW, N_GW_new and Si. Its charge has a uniform background, and its forces no correction for that. Each run began with a rough one in PBEsol, from neutral atoms, whose mismatch in charge can set off a BRMIX warning there. The form and spin that it starts from were the lowest at this charge in HSE06, in a search of many sites, shapes and spins in our DFT code, on an earlier build, in which this charge is stable for some Fermi levels. That leaves out states whose carrier spreads into the host's bands. Such a search misses a lower form in about 4% of cases. r²SCAN relaxed that start, and moved the light atom (B#1) by ±0.02 Å along three axes. The other force constants began as the perfect supercell's in r²SCAN, with guessed springs for new bonds. Those that a local mode needs were then calculated, by further moves along it, until at least 95% of it lay along calculated moves. That analysis is by our own code. To compare methods, the screened hybrid HSE06 and the GGAs PBEsol and RPBE were each set to relax the defect in that cell, and to move one light atom there along its stiffest axis. All keep that one lattice. Each method's own would change its values. There is no dispersion term, spin–orbit coupling, temperature or zero-point expansion of the lattice.", "lab_check": "For modes of heavier atoms, r²SCAN passed a check against 45 measured lines in semiconductors, with none in an oxide. It found no mode for one. Its harmonic values of the rest were 2.0% off on average and 9% at worst, and its changes between defects in one host were 8% off, with the right sign in 269 of the 270 that were over 3%. HSE06 was about 2% off, and PBEsol and RPBE 3 to 4% too low. Over both H and heavier atoms, 45 isotope shifts were 4.6% off. Most of the measured lines were read in abstracts, reviews and tables, and no mode in a gap of the host's bands was among them.", "known_error": "In 95 defects in oxides, nitrides and other crystals with wide gaps, a cell of about twice this size changed local modes by 0.5% on average and 2.6% at most, but for one that relaxed otherwise. A 2×2×2 k-mesh changed those of about 120 defects by 0.2% on average and 3% at most. Harder PAW files at 950 eV changed 115 defects' modes by 0.5% on average and 7% at most. Moving every atom changed three defects' by at most 0.2%. A mode near a band's edge can count as local in one cell and not in another, and one can be missed if it's weakly localised, above all in a gap, or if it lies mostly on a displaced neighbour. Under 1,000 cm⁻¹ HSE06's values, which come from its forces, are now and then rough. ", "definitions": "A local mode here lies outside the perfect crystal's phonon bands (over 1% above their top, or in a gap and 2.5% clear of them), and has at least 30% of its kinetic energy on the light atoms and their neighbours. The defect's other atoms may have modes of their own, which are given apart, and only where they were calculated and lie over 2% above the bands. The point group is that of the atoms within about 3 Å of the defect, to 0.05 Å. Modes that it makes degenerate are given as one, at their mean, since the cell's shape and its k-points can split them, and can lower the point group too. Wavenumbers are harmonic unless they're called anharmonic, and are for each element's commonest isotope. Whether a mode shows in infrared absorption or Raman scattering isn't calculated. A light atom's force constants and own wavenumbers are with every other atom held, along its three principal axes, and aren't lines of a spectrum. Its quartiles are those of the wavenumbers among which its kinetic energy along that axis is shared once all atoms move. Inside the host's bands these are rough, since they rest mostly on the perfect crystal's force constants, and are no sharp lines. A small v is a vacancy.", "structure_in_r²SCAN": {"shape": "One Si lies 0.53 Å from a 3-fold site of N, with 1 N at 1.95 Å, 1 B at 2.18 Å and 2 Si at 2.21 to 2.22 Å. One B lies 0.56 Å from a 4-fold site of Si, with 3 N at 1.51 to 1.55 Å and 1 Si at 2.18 Å. Those two atoms are 2.18 Å apart.", "point_group": "C1", "atoms_Å": {"B#1": "0.000 0.000 0.000", "N#2": "-0.496 1.428 -0.003", "N#3": "0.437 -0.621 -1.317", "N#4": "0.499 -0.590 1.346", "Si#5": "-1.895 -0.941 0.507"}, "largest_force_left_eV/Å": 0.007}, "electrons_in_r²SCAN": {"net_spin_μB": 1, "moments_in_the_atoms'_spheres_μB": {"B#1": 0.05, "N#2": 0.1, "N#4": 0.1, "Si#5": 0.21}, "least_gap_within_one_spin_at_the_k_point_eV": 1.74, "energies_of_other_net_spins_above_it_unrelaxed_eV": {"3 μB": 3.72}}, "top_of_the_host's_phonon_bands_in_r²SCAN": "1121 cm⁻¹, from the force constants of a perfect cell of 168 sites. Those lack the long-range field of the longest longitudinal optical waves, which may lie higher, or in a gap. Without that field a gap among the optical bands can also close, and a mode in it then isn't listed.", "local_modes": "In r²SCAN none was found about B#1, whose motion is shared among the host's own modes, or only weakly localised.", "light_atoms_in_r²SCAN": [{"atom": "B#1", "neighbours_Å": {"N#2": 1.512, "N#3": 1.521, "N#4": 1.552, "Si#5": 2.176}, "principal_axes": [{"axis": "-0.40 0.68 0.62", "force_constant_eV/Å²": 30.5, "own_wavenumber_cm⁻¹": 868, "quartiles_cm⁻¹": [670, 930, 1070]}, {"axis": "-0.29 0.55 -0.78", "force_constant_eV/Å²": 27.2, "own_wavenumber_cm⁻¹": 819, "quartiles_cm⁻¹": [600, 860, 980]}, {"axis": "0.87 0.49 0.02", "force_constant_eV/Å²": 12.5, "own_wavenumber_cm⁻¹": 555, "quartiles_cm⁻¹": [510, 590, 610]}]}], "own_wavenumber_of_B#1_along_its_stiffest_axis": {"by_method_cm⁻¹": {"r²SCAN": 868, "HSE06": 892, "PBEsol": 880, "RPBE": 877}, "methods'_range_as_%_of_their_mean": 2.8}, "bonds_by_method_Å": {"mean from B#1 to N#2, N#3 and N#4": {"r²SCAN": 1.528, "HSE06": 1.524, "PBEsol": 1.523, "RPBE": 1.526}}, "host_crystal": {"primitive_cell_Å": ["0.0000 0.0000 -2.9061", "3.8027 -6.5865 0.0000", "-7.6055 0.0000 0.0000"], "supercell_matrices": {"84 sites": [[2, 1, 0], [2, -1, -1], [-2, 0, -1]]}}, "run_times": ["r²SCAN relaxation, force constants and local modes, in VASP, in the small cell (84 atoms): 1,853 s on 16 vCPUs (AMD EPYC).", "HSE06 relaxation and displacements, in VASP, in the small cell (84 atoms): 866 s on 32 vCPUs (AMD EPYC).", "PBEsol relaxation and displacements, in VASP, in the small cell (84 atoms): 434 s on 16 vCPUs (AMD EPYC).", "RPBE relaxation and displacements, in VASP, in the small cell (84 atoms): 289 s on 16 vCPUs (AMD EPYC).", "r²SCAN single point at another spin, in VASP, in the small cell (84 atoms): 79 s on 16 vCPUs (AMD EPYC)."]}